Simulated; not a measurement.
{"formula": "Na4MnGe2Se6", "space_group": "C2", "property": "Bader charges", "method": {"name": "r²SCAN, with Bader's analysis of the density", "program": "our DFT code", "known_error": "In our tests on over 100 crystals, our DFT code's and VASP's mean charges of an element differed by 0.01 e in the median, and by about 0.3 e at most, in perchlorates, where our DFT code's match a calculation with all the electrons."}, "notes": ["A Bader charge is not an oxidation state: in a salt it's usually smaller, and in an alloy it also counts how the atoms share the space.", "Our own script averages the atoms' charges, and gives any maximum of the density on a bond between two like atoms of a non-metal or metalloid to those atoms.", "The remaining notes are on the crystal's structure and ground state.", "r²SCAN can choose the wrong magnetic order, or give one to a crystal that really has none."], "caution": "The crystal's structure or ground state is in some doubt; see the notes after the results.", "structure": {"cell": {"a": 7.733, "b": 11.965, "c": 7.097, "beta": 106.82}, "sites": [["Na", "2a", 0, 0, 0], ["Na", "2a", 0, 0.3099, 0], ["Na", "2a", 0, 0.6755, 0], ["Na", "2b", 0, 0.8466, 0.5], ["Mn", "2b", 0, 0.4846, 0.5], ["Ge", "4c", 0.1629, 0.1617, 0.5562], ["Se", "4c", 0.2246, 0.5037, 0.2511], ["Se", "4c", 0.2282, 0.65, 0.7205], ["Se", "4c", 0.2316, 0.3322, 0.734]], "relaxed_in": "r²SCAN", "starting_structure": "a guess, made by putting other elements into another crystal's structure, and relaxing or resizing it with learned potentials"}, "values": {"mean_charges_e": {"Na": 0.86, "Mn": 1.21, "Ge": 0.81, "Se": -1.04}, "mean_basin_volumes_Å3": {"Na": 9.9, "Mn": 13.5, "Ge": 16.3, "Se": 38.1}}, "ground_state": {"method": "r²SCAN", "program": "our DFT code", "energy_above_hull_meV_per_atom": 2, "magnetic_order": "antiferromagnetic"}, "notes_on_the_results": {"notes": ["The remaining notes are on the crystal's structure and ground state.", "The spins lie 7.1 Å or more apart and hardly couple, so they would be paramagnetic at all but the lowest temperatures.", "Without a U, the gap in r²SCAN of a compound with moments on an open d shell can be several times too narrow."]}, "run_times": {"this_property": ["Our DFT code, r²SCAN single point with Bader charges (26 atoms, 96 k-points, spin-polarised): 4.2 min on 16 vCPUs (Intel Xeon)."]}}